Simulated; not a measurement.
{"series": "The ideal strength of D0a crystals in shear on (0 1 0) along [1 0 0]", "what_changes": "the crystal", "about": "These values are gathered from the members' own records, and the series may have further members that aren't given here. A pair of members is compared in the methods that have both. The methods disagree on it if two put it in opposite orders, each by more than any stated margin, and it's otherwise too close to tell if one is within that margin. Signs are counted likewise. A percentage is null where the mean size is within the margin. Agreement between methods doesn't show that they're right.", "quantities": [{"quantity": "the peak stress, in GPa", "methods_and_checks": ["The ideal strength is the first peak of the true stress against the engineering strain, along a path that keeps the cell's periodicity and the symmetry that the load leaves. It is an upper bound for a crystal with no defects, and real ones usually fail far below it. Each functional followed its own path in VASP 6.6.1 (a patched build). On the cases calculated so far, the main method missed its check against published measurements, most of them taken from abstracts or at second hand: a crystal's lowest limit in shear differed from the stress at an indenter's first pop-in by 38% (1.9 GPa) at the median of 22 crystals, and was the higher in 12, and the order was right in 83% of the pairs whose measurements differ by over 30%."], "members": [{"member": "D0a Cu3Sn", "r2SCAN": 5.82, "PBEsol": 5.74, "RPBE": 4.43}, {"member": "D0a Ag3Sn", "r2SCAN": 2.66, "PBEsol": 2.74, "RPBE": 1.94}], "agreement": {"margin": 0.2, "all methods": {"on_each_member's_sign": {"agree": 2, "disagree": 0}, "on_each_pair's_order": {"agree": 1, "disagree": 0}}, "PBEsol against r2SCAN": {"on_each_member's_sign": {"agree": 2, "disagree": 0}, "on_each_pair's_order": {"agree": 1, "disagree": 0}, "mean_difference": 0.0, "mean_absolute_difference_as_percent_of_the_mean_size": 1.9, "mean_absolute_difference_in_changes_between_members_as_percent_of_their_mean_size": 5.1}, "RPBE against r2SCAN": {"on_each_member's_sign": {"agree": 2, "disagree": 0}, "on_each_pair's_order": {"agree": 1, "disagree": 0}, "mean_difference": -1.06, "mean_absolute_difference_as_percent_of_the_mean_size": 24.9, "mean_absolute_difference_in_changes_between_members_as_percent_of_their_mean_size": 21.2}}}, {"quantity": "the strain at the peak, in per cent", "methods_and_checks": ["The ideal strength is the first peak of the true stress against the engineering strain, along a path that keeps the cell's periodicity and the symmetry that the load leaves. It is an upper bound for a crystal with no defects, and real ones usually fail far below it. Each functional followed its own path in VASP 6.6.1 (a patched build). On the cases calculated so far, the main method missed its check against published measurements, most of them taken from abstracts or at second hand: a crystal's lowest limit in shear differed from the stress at an indenter's first pop-in by 38% (1.9 GPa) at the median of 22 crystals, and was the higher in 12, and the order was right in 83% of the pairs whose measurements differ by over 30%."], "members": [{"member": "D0a Cu3Sn", "r2SCAN": 17.5, "PBEsol": 17.5, "RPBE": 17.5}, {"member": "D0a Ag3Sn", "r2SCAN": 12.1, "PBEsol": 12.0, "RPBE": 12.2}], "agreement": {"margin": 2.0, "all methods": {"on_each_member's_sign": {"agree": 2, "disagree": 0}, "on_each_pair's_order": {"agree": 1, "disagree": 0}}, "PBEsol against r2SCAN": {"on_each_member's_sign": {"agree": 2, "disagree": 0}, "on_each_pair's_order": {"agree": 1, "disagree": 0}, "mean_difference": -0.05, "mean_absolute_difference_as_percent_of_the_mean_size": 0.3, "mean_absolute_difference_in_changes_between_members_as_percent_of_their_mean_size": 1.9}, "RPBE against r2SCAN": {"on_each_member's_sign": {"agree": 2, "disagree": 0}, "on_each_pair's_order": {"agree": 1, "disagree": 0}, "mean_difference": 0.05, "mean_absolute_difference_as_percent_of_the_mean_size": 0.3, "mean_absolute_difference_in_changes_between_members_as_percent_of_their_mean_size": 1.9}}}]}